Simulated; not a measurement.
{"material": "Fm-3m LaSb(100) on Pc Ag₂ZnSiS₄(010)", "family": "metals on semiconductors and insulators", "design": {"substrate": "Ag2ZnSiS4", "film": "LaSb", "fit": 1}, "method": "One abrupt interface between two stoichiometric slabs in vacuum, at 0 K, with the film strained to the substrate. Indices are on the axes of each space group's standard setting. Each crystal was relaxed beforehand in r²SCAN+rVV10 in VASP. The learned potential PET-MAD ranked its faces and endings, and with D3 chose the arrangement, and but for magnetic metals and some other magnets set the film's thinning and inner displacements and each slab's far face, which DFT holds as they are. r²SCAN+rVV10 in our DFT code (PAW, 480 eV, dipole correction) relaxed up to 6 Å on each side of the interface, and the same atoms of each slab alone, for up to three pairs of endings. The values are those of the pair with the highest work of separation less the cost of its two cuts, which is the potential's less what the bare slabs gain in DFT. Band edges are those of the unstrained bulk crystals in HSE06, plus any spin–orbit shift from r²SCAN in VASP, lined up by the atoms' potentials in each slab's middle, and followed to the interface along any field there.", "check_against_measurements": {"summary": "The barriers were compared with published measurements on 249 pairs, whatever face was measured and with a pair's two barriers related by its measured gap, and were 0.45 eV off for electrons and 0.53 for holes (root mean square), with the largest misses on wide gaps. Their differences between two substrates under one metal beat predicting none, though for electrons only narrowly without the gaps of over 5 eV, but those between two metals on one substrate didn't: they were 0.44 eV off against 0.38, though 70% of those measured at 0.2 eV or more had the right sign. The works were compared with those of 62 pairs, mostly from liquid drops on ceramics or glass and then raised by 28% (the median by which the solid metals' calculated surface energies exceed their liquids' measured surface tensions), and were 0.76 J/m² too high on average, most of all on nitrides, SiC and diamond, and their differences were worse than predicting none (1.04 against 0.54 J/m²). The dipole is unchecked. Where two metals' barriers were calculated to differ by 0.65 eV or more, the measured difference was typically a third of that, so a ranking of metals is the calculation's, and may not hold in real contacts. The 25 electron barriers that were calculated at 0.6 eV or less, with 1.5 eV or more for holes, were 0.5 eV too low on average. About a fifth of the library was added after this comparison: most of its magnets, ordered alloys and semimetals, every crystal of over 24 atoms, and those with Pr, Nd or a noble gas. Eleven electron barriers with those metals, seven of them Cr's, were then 0.77 eV off, or 0.43 without Cr on BN, which was 2.2 eV too low. Three more were stopped unfinished.", "properties": {"electron barrier": {"bar": "missed, with an error in a change of substrate of 0.63 eV, against a bar of 0.40 and 1.31 for predicting no change", "least_change_taken_as_resolved": "0.65 eV"}, "hole barrier": {"bar": "missed, with an error in a change of substrate of 0.80 eV, against a bar of 0.40 and 1.71 for predicting no change", "least_change_taken_as_resolved": "0.8 eV"}}, "failed": {"a barrier's change between two metals on one substrate": "an error of 0.44 eV, against a bar of 0.40 and 0.38 for predicting no change", "work of separation": "an error in a change of 1.04 J/m², against a bar of 0.45 and 0.54 for predicting no change"}}, "known_limit": "Against measurements of liquid metals on crystals with a gap, this method's works of separation did worse than predicting no change. They are those of ideal, clean faces, and can be many times the measured ones, above all on diamond, SiC and nitrides.", "warnings": ["Nothing tests how far the two crystals would react in time, or whether this interface could be grown. Other faces, endings or oxygen contents can give very different values."], "caution": "Some of these results are doubtful; see the notes after them.", "substrate": {"formula": "Ag2ZnSiS4", "space_group": "Pc", "lattice_lengths_A": [6.402, 6.529, 10.095], "face": "(010)", "cells_in_the_ending": 1, "outer_planes_before_relaxing": "AgZnS₂, SiS at 1.0 Å, AgS at 1.3 Å", "on_the_relaxed_bare_face": "each element's outermost atom lies at a depth of 0.0 Å for S, 0.9 Å for Ag, 1.1 Å for Zn and 1.1 Å for Si", "hse06_gap_eV": 2.98, "r2scan_rvv10_gap_without_spin_orbit_coupling_eV": 2.24, "spin_orbit_coupling_included": true, "bare_ionisation_energy_eV": 6.68, "bare_electron_affinity_eV": 3.7}, "film": {"formula": "LaSb", "space_group": "Fm-3m", "lattice_lengths_A": [6.539, 6.539, 6.539], "face": "(100)", "cells_in_the_ending": 1, "outer_planes_before_relaxing": "LaSb, LaSb at 3.3 Å", "on_the_relaxed_bare_face": "each element's outermost atom lies at a depth of 0.0 Å for Sb and 0.1 Å for La", "note": "The lattice lengths are the unstrained crystal's, and the bare levels the strained film's.", "bare_work_function_eV": 3.89}, "fit": "7 cells of LaSb(100) on 3 of Ag₂ZnSiS₄(010), with [01-3] along [201], in 150.9 Å² and 200 atoms; the film is strained by +2.5% and −1.6% in the plane and +0.2% along its normal", "values": {"electron_barrier_eV": 0.88, "hole_barrier_eV": 2.1, "work_of_separation_J_per_m2": 0.7, "shortest_distance_across_A": 2.63, "interface_dipole_eV": -0.7}, "standard_errors": {"electron_barrier_eV": 0.11, "hole_barrier_eV": 0.11, "interface_dipole_eV": 0.11}, "definitions": {"electron_barrier_eV": "The substrate's conduction edge less the Fermi level.", "hole_barrier_eV": "The Fermi level less the substrate's valence edge.", "work_of_separation_J_per_m2": "The energy to part the interface into two relaxed slabs, with the film still strained.", "shortest_distance_across_A": "The shortest distance between an atom of the substrate and one of the film.", "interface_dipole_eV": "How far joining raises the film's levels against the substrate's, from where a common vacuum level puts them.", "standard_errors": "Rough allowances for tied endings, a field in a slab, charge in r²SCAN's bands or a semimetal's gap on the k-mesh. They aren't statistical, and leave out the method's own error."}, "search": ["the learned potential PET-MAD, with D3's dispersion, relaxed 32 placings, and has a work of separation of 0.69 J/m² for this one", "Ag₂ZnSiS₄ ends, before relaxing and in one cell of its face, in AgZnS₂, SiS at 1.0 Å, AgS at 1.3 Å", "LaSb ends, before relaxing and in one cell of its face, in LaSb, LaSb at 3.3 Å"], "other_endings": [], "bonding": "shortest distance across 2.63 Å (Sb–Zn, the film's atom first); contacts within 1.17 times their covalent radii and 0.7 Å of both atoms' shortest: Sb–Zn 1.3 per nm² at 2.63–2.68 Å, Sb–Ag 2.0 per nm² at 2.67–2.83 Å, La–S 4.6 per nm² at 3.03–3.31 Å, La–Ag 1.3 per nm² at 3.22 Å, La–Si 0.7 per nm² at 3.71 Å, La–Zn 0.7 per nm² at 3.80 Å", "structure": {"cell_A": [[-6.467, 7.858, 0.0], [-12.739, -7.858, 0.0], [0.0, 0.0, 43.2]], "symbols": "S Ag S Zn S Si Ag S S Ag Si S Zn S Ag S S Ag S Zn S Si Ag S S Ag Si S Zn S Ag S S Ag S Zn S Si Ag S S Ag Si S Zn S Ag S S Ag S Zn S Si Ag S S Ag Si S Zn S Ag S S Ag S Zn S Si Ag S S Ag Si S Zn S Ag S S Ag S Zn S Si Ag S S Ag Si S Zn S Ag S S Ag S Zn S Si Ag S S Ag Si S Zn S Ag S S Ag S Zn S Si Ag S S Ag Si S Zn S Ag S S Ag S Zn S Si Ag S S Ag Si S Zn S Ag S La Sb La Sb La Sb La Sb La Sb La Sb La Sb La Sb La Sb La Sb La Sb La Sb La Sb La Sb La Sb La Sb La Sb La Sb La Sb La Sb La Sb La Sb La Sb La Sb La Sb La Sb La Sb La Sb", "substrate_atoms": 144, "positions_from_the_learned_potential_A": [[-9.11, 6.22, 6.54], [-6.87, 5.83, 7.42], [-8.76, 1.84, 6.86], [-6.65, 1.88, 7.6], [-11.72, 0.06, 7.47], [-9.57, 0.03, 7.68], [-9.45, 4.12, 7.89], [-12.06, 3.83, 8.24], [-2.55, -0.02, 9.77], [-6.4, -0.02, 9.82], [-6.33, -3.87, 10.24], [-8.52, 4.07, 10.31], [-3.15, -1.86, 11.02], [-5.49, -2.1, 11.07], [-9.72, 1.98, 11.08], [-12.21, 2.17, 11.21], [-9.03, 6.13, 13.29], [-6.54, 5.9, 13.42], [-8.75, 1.79, 13.45], [-6.43, 2.03, 13.46], [-11.71, 0.14, 14.21], [-9.59, 0.04, 14.31], [-9.64, 3.93, 14.52], [-12.16, 3.87, 14.69], [-2.52, -0.06, 16.34], [-6.4, -0.0, 16.51], [-6.35, -3.89, 16.72], [-8.54, 4.07, 16.82], [-3.19, -1.9, 17.57], [-5.52, -2.14, 17.58], [-9.71, 1.98, 17.61], [-12.19, 2.2, 17.74], [-9.13, 6.07, 19.88], [-6.63, 5.95, 19.9], [-8.73, 1.89, 20.01], [-6.39, 2.08, 20.0], [-11.67, 0.23, 20.65], [-9.56, 0.13, 20.87], [-9.6, 3.86, 21.38], [-12.16, 3.96, 21.11], [-2.56, -0.16, 22.87], [-6.45, 0.12, 23.24], [-6.49, -3.96, 23.08], [-8.48, 3.98, 23.76], [-9.92, 5.7, 23.35], [-5.61, -2.28, 24.09], [-10.14, 1.95, 24.49], [-12.61, 2.0, 23.95], [-15.45, -1.64, 6.54], [-13.21, -2.03, 7.42], [-2.36, 1.84, 6.86], [-12.99, -5.97, 7.6], [-5.32, 0.06, 7.47], [-3.16, 0.03, 7.68], [-15.79, -3.74, 7.89], [-5.66, 3.83, 8.24], [-15.35, -0.02, 9.77], [-6.47, 7.83, 9.82], [-6.39, 3.99, 10.24], [-14.86, -3.78, 10.31], [-15.95, -1.86, 11.02], [-5.55, 5.76, 11.07], [-3.32, 1.98, 11.08], [-5.81, 2.17, 11.21], [-15.36, -1.73, 13.29], [-12.88, -1.95, 13.42], [-2.35, 1.79, 13.45], [-12.76, -5.83, 13.46], [-5.31, 0.14, 14.21], [-3.19, 0.04, 14.31], [-15.97, -3.93, 14.52], [-5.75, 3.87, 14.69], [-15.32, -0.06, 16.34], [-19.21, -0.0, 16.51], [-6.42, 3.97, 16.72], [-14.88, -3.79, 16.82], [-16.0, -1.9, 17.57], [-5.58, 5.72, 17.58], [-3.31, 1.98, 17.61], [-5.79, 2.2, 17.74], [-15.43, -1.75, 19.83], [-12.97, -1.76, 19.88], [-2.35, 1.77, 19.98], [-12.76, -5.84, 19.94], [-5.35, 0.21, 20.88], [-3.22, 0.04, 20.83], [-3.4, 3.91, 20.95], [-5.88, 3.95, 21.3], [-15.38, -0.21, 22.92], [-6.43, 7.77, 23.08], [-6.3, 3.97, 23.4], [-14.84, -4.08, 23.15], [-15.63, -2.19, 24.24], [-5.31, 5.76, 24.08], [-1.84, 1.63, 24.54], [-5.68, 2.25, 24.46], [-9.05, -1.64, 6.54], [-6.81, -2.03, 7.42], [-15.16, 1.84, 6.86], [-13.05, 1.88, 7.6], [-18.12, 0.06, 7.47], [-15.97, 0.03, 7.68], [-9.39, -3.74, 7.89], [-11.99, -4.03, 8.24], [-8.95, -0.02, 9.77], [-12.8, -0.02, 9.82], [-12.73, -3.87, 10.24], [-8.46, -3.78, 10.31], [-9.55, -1.86, 11.02], [-11.89, -2.1, 11.07], [-9.65, -5.88, 11.08], [-12.14, -5.69, 11.21], [-8.96, -1.73, 13.29], [-6.48, -1.95, 13.42], [-15.15, 1.79, 13.45], [-12.83, 2.03, 13.46], [-18.12, 0.14, 14.21], [-15.99, 0.04, 14.31], [-9.57, -3.93, 14.52], [-12.09, -3.99, 14.69], [-8.92, -0.06, 16.34], [-12.8, -0.0, 16.51], [-12.76, -3.89, 16.72], [-8.48, -3.79, 16.82], [-9.59, -1.9, 17.57], [-11.92, -2.14, 17.58], [-9.65, -5.88, 17.61], [-12.13, -5.66, 17.74], [-8.95, -1.65, 19.86], [-6.48, -1.8, 19.9], [-15.16, 1.77, 20.05], [-12.85, 2.08, 19.95], [-18.15, 0.15, 20.74], [-16.03, 0.01, 20.88], [-9.6, -3.89, 20.99], [-12.11, -3.88, 20.95], [-9.0, 0.13, 22.96], [-12.89, -0.34, 22.73], [-12.69, -3.96, 22.97], [-8.58, -3.66, 23.33], [-9.6, -1.75, 24.21], [-11.95, -2.27, 24.04], [-15.77, 1.82, 24.35], [-11.86, -5.61, 23.99], [-13.59, -6.8, 36.5], [-17.3, -0.63, 36.66], [-17.29, -0.63, 33.38], [-13.59, -6.81, 33.34], [-13.6, -6.76, 30.14], [-17.32, -0.61, 30.1], [-17.46, -0.64, 26.81], [-1.02, 1.04, 27.0], [-5.42, -0.07, 36.5], [-9.13, 6.1, 36.66], [-9.12, 6.1, 33.38], [-5.42, -0.08, 33.34], [-5.42, -0.09, 30.13], [-9.14, 6.1, 30.19], [-9.13, 6.06, 27.04], [-5.35, -0.15, 27.0], [-6.37, 4.42, 36.5], [-3.61, 2.73, 36.66], [-3.6, 2.74, 33.38], [-6.37, 4.41, 33.34], [-6.36, 4.42, 30.22], [-3.62, 2.75, 30.12], [-3.81, 2.74, 26.85], [-6.42, 4.53, 27.19], [-9.98, -1.19, 36.5], [-7.22, -2.88, 36.66], [-7.22, -2.88, 33.38], [-9.98, -1.2, 33.34], [-9.95, -1.2, 30.02], [-7.21, -2.9, 30.06], [-7.09, -2.9, 26.71], [-9.83, -1.12, 26.74], [-10.93, 3.3, 36.5], [-8.18, 1.61, 36.66], [-8.17, 1.61, 33.38], [-10.93, 3.29, 33.34], [-10.92, 3.25, 30.12], [-8.16, 1.59, 30.11], [-7.88, 1.74, 26.76], [-10.76, 3.2, 26.96], [-14.54, -2.31, 36.5], [-11.79, -4.0, 36.66], [-11.78, -4.0, 33.38], [-14.55, -2.32, 33.34], [-14.56, -2.29, 30.03], [-11.81, -3.96, 30.01], [-11.82, -4.02, 26.54], [-14.69, -2.24, 26.73], [-15.5, 2.18, 36.5], [-12.74, 0.49, 36.66], [-12.73, 0.49, 33.38], [-15.5, 2.17, 33.34], [-15.5, 2.18, 30.11], [-12.73, 0.47, 30.0], [-12.74, 0.6, 26.59], [-15.53, 2.17, 26.99]], "relaxed_positions_A": [[-9.11, 6.22, 6.54], [-6.87, 5.83, 7.42], [-8.76, 1.84, 6.86], [-6.65, 1.88, 7.6], [-11.72, 0.06, 7.47], [-9.57, 0.03, 7.68], [-9.45, 4.12, 7.89], [-12.06, 3.83, 8.24], [-2.55, -0.02, 9.77], [-6.4, -0.02, 9.82], [-6.33, -3.87, 10.24], [-8.52, 4.07, 10.31], [-3.15, -1.86, 11.02], [-5.49, -2.1, 11.07], [-9.72, 1.98, 11.08], [-12.21, 2.17, 11.21], [-9.03, 6.13, 13.29], [-6.54, 5.9, 13.42], [-8.75, 1.79, 13.45], [-6.43, 2.03, 13.46], [-11.71, 0.14, 14.21], [-9.59, 0.04, 14.31], [-9.64, 3.93, 14.52], [-12.16, 3.87, 14.69], [-2.52, -0.06, 16.34], [-6.4, -0.0, 16.51], [-6.35, -3.89, 16.72], [-8.54, 4.07, 16.82], [-3.19, -1.9, 17.57], [-5.52, -2.14, 17.58], [-9.71, 1.98, 17.61], [-12.19, 2.2, 17.74], [-9.12, 6.07, 19.85], [-6.62, 5.94, 19.93], [-8.75, 1.88, 19.99], [-6.41, 2.06, 20.02], [-11.67, 0.2, 20.66], [-9.56, 0.11, 20.88], [-9.59, 3.85, 21.38], [-12.14, 3.93, 21.13], [-2.56, -0.18, 22.85], [-6.41, 0.11, 23.29], [-6.49, -3.98, 23.1], [-8.46, 3.97, 23.73], [-9.92, 5.67, 23.35], [-5.61, -2.29, 24.1], [-10.13, 1.91, 24.53], [-12.61, 2.0, 23.99], [-15.45, -1.64, 6.54], [-13.21, -2.03, 7.42], [-2.36, 1.84, 6.86], [-12.99, -5.97, 7.6], [-5.32, 0.06, 7.47], [-3.16, 0.03, 7.68], [-15.79, -3.74, 7.89], [-5.66, 3.83, 8.24], [-15.35, -0.02, 9.77], [-6.47, 7.83, 9.82], [-6.39, 3.99, 10.24], [-14.86, -3.78, 10.31], [-15.95, -1.86, 11.02], [-5.55, 5.76, 11.07], [-3.32, 1.98, 11.08], [-5.81, 2.17, 11.21], [-15.36, -1.73, 13.29], [-12.88, -1.95, 13.42], [-2.35, 1.79, 13.45], [-12.76, -5.83, 13.46], [-5.31, 0.14, 14.21], [-3.19, 0.04, 14.31], [-15.97, -3.93, 14.52], [-5.75, 3.87, 14.69], [-15.32, -0.06, 16.34], [-19.21, -0.0, 16.51], [-6.42, 3.97, 16.72], [-14.88, -3.79, 16.82], [-16.0, -1.9, 17.57], [-5.58, 5.72, 17.58], [-3.31, 1.98, 17.61], [-5.79, 2.2, 17.74], [-15.42, -1.75, 19.82], [-12.97, -1.78, 19.89], [-2.37, 1.77, 19.97], [-12.78, -5.84, 19.96], [-5.35, 0.19, 20.88], [-3.23, 0.04, 20.82], [-3.38, 3.93, 20.96], [-5.87, 3.93, 21.28], [-15.36, -0.2, 22.91], [-6.46, 7.79, 23.06], [-6.28, 3.98, 23.4], [-14.84, -4.09, 23.17], [-15.64, -2.19, 24.25], [-5.31, 5.79, 24.05], [-1.91, 1.61, 24.56], [-5.64, 2.25, 24.44], [-9.05, -1.64, 6.54], [-6.81, -2.03, 7.42], [-15.16, 1.84, 6.86], [-13.05, 1.88, 7.6], [-18.12, 0.06, 7.47], [-15.97, 0.03, 7.68], [-9.39, -3.74, 7.89], [-11.99, -4.03, 8.24], [-8.95, -0.02, 9.77], [-12.8, -0.02, 9.82], [-12.73, -3.87, 10.24], [-8.46, -3.78, 10.31], [-9.55, -1.86, 11.02], [-11.89, -2.1, 11.07], [-9.65, -5.88, 11.08], [-12.14, -5.69, 11.21], [-8.96, -1.73, 13.29], [-6.48, -1.95, 13.42], [-15.15, 1.79, 13.45], [-12.83, 2.03, 13.46], [-18.12, 0.14, 14.21], [-15.99, 0.04, 14.31], [-9.57, -3.93, 14.52], [-12.09, -3.99, 14.69], [-8.92, -0.06, 16.34], [-12.8, -0.0, 16.51], [-12.76, -3.89, 16.72], [-8.48, -3.79, 16.82], [-9.59, -1.9, 17.57], [-11.92, -2.14, 17.58], [-9.65, -5.88, 17.61], [-12.13, -5.66, 17.74], [-8.94, -1.66, 19.85], [-6.47, -1.84, 19.92], [-15.16, 1.77, 20.02], [-12.85, 2.07, 19.97], [-18.15, 0.15, 20.73], [-16.02, 0.01, 20.88], [-9.6, -3.9, 20.99], [-12.11, -3.89, 20.97], [-8.98, 0.11, 22.95], [-12.86, -0.31, 22.8], [-12.7, -3.97, 23.0], [-8.58, -3.69, 23.32], [-9.59, -1.77, 24.21], [-11.94, -2.28, 24.06], [-15.8, 1.81, 24.37], [-11.88, -5.62, 24.0], [-13.6, -6.8, 36.54], [-17.31, -0.63, 36.7], [-17.3, -0.62, 33.41], [-13.6, -6.81, 33.38], [-13.6, -6.76, 30.17], [-17.31, -0.6, 30.13], [-17.43, -0.63, 26.85], [-1.0, 1.07, 27.01], [-5.42, -0.06, 36.54], [-9.13, 6.11, 36.7], [-9.12, 6.11, 33.41], [-5.42, -0.07, 33.38], [-5.42, -0.08, 30.16], [-9.13, 6.11, 30.2], [-9.1, 6.08, 27.03], [-5.33, -0.15, 27.0], [-6.37, 4.43, 36.54], [-3.62, 2.74, 36.7], [-3.61, 2.74, 33.41], [-6.38, 4.42, 33.38], [-6.36, 4.43, 30.24], [-3.61, 2.76, 30.16], [-3.79, 2.75, 26.91], [-6.41, 4.54, 27.18], [-9.99, -1.19, 36.54], [-7.23, -2.87, 36.7], [-7.22, -2.87, 33.41], [-9.99, -1.19, 33.38], [-9.96, -1.2, 30.06], [-7.21, -2.9, 30.09], [-7.08, -2.9, 26.79], [-9.81, -1.11, 26.75], [-10.94, 3.3, 36.54], [-8.18, 1.62, 36.7], [-8.17, 1.62, 33.41], [-10.94, 3.3, 33.38], [-10.91, 3.26, 30.14], [-8.16, 1.59, 30.13], [-7.88, 1.73, 26.83], [-10.75, 3.22, 26.97], [-14.55, -2.31, 36.54], [-11.79, -4.0, 36.7], [-11.78, -3.99, 33.41], [-14.55, -2.32, 33.38], [-14.56, -2.29, 30.07], [-11.8, -3.96, 30.04], [-11.81, -4.01, 26.6], [-14.66, -2.24, 26.74], [-15.5, 2.18, 36.54], [-12.75, 0.49, 36.7], [-12.74, 0.5, 33.41], [-15.5, 2.17, 33.38], [-15.5, 2.19, 30.13], [-12.73, 0.48, 30.04], [-12.72, 0.6, 26.68], [-15.51, 2.18, 27.0]], "largest_force_eV_per_A": 0.06}, "notes_on_the_results": {"warnings": ["LaSb has few states at its Fermi level, which its faces, strain or doping can therefore move, and it's calculated without spin–orbit coupling. On this k-mesh its slab shows a gap of 0.23 eV, within which that level is unsure, and the standard errors allow half of it.", "The joined cell has rearranged, moving an atom of Ag in Ag₂ZnSiS₄ by 1.5 Å, and another search could end elsewhere."]}, "run_times": ["structure search with the learned potential PET-MAD and D3 (200 atoms): 438 s on 16 vCPUs (AMD EPYC).", "r²SCAN+rVV10 potentials and edges of a bulk crystal in our DFT code (16 atoms): 14 s on 16 vCPUs (AMD EPYC).", "HSE06 band edges of a bulk crystal in our DFT code (16 atoms): 9 s on 16 vCPUs (AMD EPYC).", "r²SCAN+rVV10 relaxation of a slab in our DFT code, 3 runs (56 to 200 atoms): 151 to 1,017 s each on 16 vCPUs (AMD EPYC).", "r²SCAN+rVV10 single point of a slab in our DFT code (200 atoms): 431 s on 60 vCPUs (AMD EPYC).", "r²SCAN+rVV10 single point of a slab in our DFT code, 2 runs (56 to 144 atoms): 139 to 362 s each on 16 vCPUs (AMD EPYC)."]}